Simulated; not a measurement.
{"material": "Pnma TiB(101) on Pmc2₁ AlGaN₂(010) [wurtzite (10-10)]", "family": "metals on semiconductors and insulators", "design": {"substrate": "AlGaN2", "film": "TiB", "fit": 1}, "method": "One abrupt interface between two stoichiometric slabs in vacuum, at 0 K, with the film strained to the substrate. Indices are on the axes of each space group's standard setting. Each crystal was relaxed beforehand in r²SCAN+rVV10 in VASP. The learned potential PET-MAD ranked its faces and endings, and with D3 chose the arrangement, and but for magnetic metals and some other magnets set the film's thinning and inner displacements and each slab's far face, which DFT holds as they are. r²SCAN+rVV10 in our DFT code (PAW, 480 eV, dipole correction) relaxed up to 6 Å on each side of the interface, and the same atoms of each slab alone, for up to three pairs of endings. The values are those of the pair with the highest work of separation less the cost of its two cuts, which is the potential's less what the bare slabs gain in DFT. Band edges are those of the unstrained bulk crystals in HSE06, plus any spin–orbit shift from r²SCAN in VASP, lined up by the atoms' potentials in each slab's middle, and followed to the interface along any field there.", "check_against_measurements": {"summary": "The barriers were compared with published measurements on 249 pairs, whatever face was measured and with a pair's two barriers related by its measured gap, and were 0.45 eV off for electrons and 0.53 for holes (root mean square), with the largest misses on wide gaps. Their differences between two substrates under one metal beat predicting none, though for electrons only narrowly without the gaps of over 5 eV, but those between two metals on one substrate didn't: they were 0.44 eV off against 0.38, though 70% of those measured at 0.2 eV or more had the right sign. The works were compared with those of 62 pairs, mostly from liquid drops on ceramics or glass and then raised by 28% (the median by which the solid metals' calculated surface energies exceed their liquids' measured surface tensions), and were 0.76 J/m² too high on average, most of all on nitrides, SiC and diamond, and their differences were worse than predicting none (1.04 against 0.54 J/m²). The dipole is unchecked. Where two metals' barriers were calculated to differ by 0.65 eV or more, the measured difference was typically a third of that, so a ranking of metals is the calculation's, and may not hold in real contacts. The 25 electron barriers that were calculated at 0.6 eV or less, with 1.5 eV or more for holes, were 0.5 eV too low on average. About a fifth of the library was added after this comparison: most of its magnets, ordered alloys and semimetals, every crystal of over 24 atoms, and those with Pr, Nd or a noble gas. Eleven electron barriers with those metals, seven of them Cr's, were then 0.77 eV off, or 0.43 without Cr on BN, which was 2.2 eV too low. Three more were stopped unfinished.", "properties": {"electron barrier": {"bar": "missed, with an error in a change of substrate of 0.63 eV, against a bar of 0.40 and 1.31 for predicting no change", "least_change_taken_as_resolved": "0.65 eV"}, "hole barrier": {"bar": "missed, with an error in a change of substrate of 0.80 eV, against a bar of 0.40 and 1.71 for predicting no change", "least_change_taken_as_resolved": "0.8 eV"}}, "failed": {"a barrier's change between two metals on one substrate": "an error of 0.44 eV, against a bar of 0.40 and 0.38 for predicting no change", "work of separation": "an error in a change of 1.04 J/m², against a bar of 0.45 and 0.54 for predicting no change"}}, "known_limit": "Against measurements of liquid metals on crystals with a gap, this method's works of separation did worse than predicting no change. They are those of ideal, clean faces, and can be many times the measured ones, above all on diamond, SiC and nitrides.", "warnings": ["Under this face, AlGaN₂'s ordered cell has planes with unlike shares of Ga and Al, where a random alloy's are alike. So its bare levels and the values belong to this ordering and ending, and needn't be the alloy's.", "AlGaN₂ is a small ordered cell, which stands for a crystal whose mixed atoms are usually disordered. Its gap and band edges may differ from a random one's by a few tenths of an eV.", "Nothing tests how far the two crystals would react in time, or whether this interface could be grown. Other faces, endings or oxygen contents can give very different values."], "substrate": {"formula": "AlGaN2", "space_group": "Pmc2_1", "lattice_lengths_A": [3.141, 5.435, 5.088], "face": "(010)", "cells_in_the_ending": 1, "outer_planes_before_relaxing": "GaN, AlN at 0.9 Å, AlN at 2.7 Å", "on_the_relaxed_bare_face": "each element's outermost atom lies at a depth of 0.0 Å for N, 0.2 Å for Ga and 0.8 Å for Al", "hse06_gap_eV": 4.39, "r2scan_rvv10_gap_without_spin_orbit_coupling_eV": 3.55, "spin_orbit_coupling_included": true, "bare_ionisation_energy_eV": 6.84, "bare_electron_affinity_eV": 2.45}, "film": {"formula": "TiB", "space_group": "Pnma", "lattice_lengths_A": [6.101, 3.047, 4.554], "face": "(101)", "cells_in_the_ending": 1, "outer_planes_before_relaxing": "Ti, Ti at 0.4 Å, TiB at 1.4 Å, B at 1.8 Å", "on_the_relaxed_bare_face": "each element's outermost atom lies at a depth of 0.0 Å for Ti and 1.5 Å for B", "note": "The lattice lengths are the unstrained crystal's, and the bare levels the strained film's.", "bare_work_function_eV": 3.87}, "fit": "2 cells of TiB(101) on 3 of AlGaN₂(010), with [010] along [100], in 47.9 Å² and 160 atoms; the film is strained by +3.1% and +0.2% in the plane and −0.3% along its normal", "values": {"electron_barrier_eV": 1.34, "hole_barrier_eV": 3.05, "work_of_separation_J_per_m2": 3.58, "shortest_distance_across_A": 2.09, "interface_dipole_eV": 0.08}, "standard_errors": {}, "definitions": {"electron_barrier_eV": "The substrate's conduction edge less the Fermi level.", "hole_barrier_eV": "The Fermi level less the substrate's valence edge.", "work_of_separation_J_per_m2": "The energy to part the interface into two relaxed slabs, with the film still strained.", "shortest_distance_across_A": "The shortest distance between an atom of the substrate and one of the film.", "interface_dipole_eV": "How far joining raises the film's levels against the substrate's, from where a common vacuum level puts them."}, "search": ["the learned potential PET-MAD, with D3's dispersion, relaxed 48 placings of 3 pairs of endings, and has a work of separation of 3.97 J/m² for this one", "AlGaN₂ ends, before relaxing and in one cell of its face, in GaN, AlN at 0.9 Å, AlN at 2.7 Å", "TiB ends, before relaxing and in one cell of its face, in Ti, Ti at 0.4 Å, TiB at 1.4 Å, B at 1.8 Å", "AlGaN₂'s indices are on its ordered cell's axes, and its (010) is the (10-10) face of its parent wurtzite"], "other_endings": ["in the same DFT with TiB ending in TiB, B at 0.5 Å, B₂ at 1.1 Å, Ti at 1.5 Å, which ranks 0.72 J/m² behind: electron barrier 1.44 eV, hole barrier 2.95 eV, dipole +0.23 eV and work of separation 2.86 J/m², with a bare work function of 4.13 eV for TiB and B–N nearest across (its joined cell's furthest atom, of Ti, moved 0.93 Å)", "in the same DFT with TiB ending in Ti, TiB at 1.0 Å, B at 1.4 Å, B₂ at 2.0 Å, which ranks 0.73 J/m² behind: electron barrier 1.57 eV, hole barrier 2.82 eV, dipole −0.90 eV and work of separation 2.97 J/m², with a bare work function of 3.12 eV for TiB and Ti–N nearest across (its joined cell's furthest atom, of Ti, moved 0.55 Å)"], "bonding": "shortest distance across 2.09 Å (Ti–N, the film's atom first); contacts within 1.17 times their covalent radii and 0.7 Å of both atoms' shortest: Ti–N 16.7 per nm² at 2.09–2.67 Å, Ti–Ga 16.7 per nm² at 2.47–2.74 Å, Ti–Al 4.2 per nm² at 2.67–2.77 Å", "structure": {"cell_A": [[3.141, 0.0, 0.0], [0.0, 15.263, 0.0], [0.0, 0.0, 48.0]], "symbols": "Ga N Al N N Al N Ga Ga N Al N N Al N Ga Ga N Al N N Al N Ga Ga N Al N N Al N Ga Ga N Al N N Al N Ga Ga N Al N N Al N Ga Ga N Al N N Al N Ga Ga N Al N N Al N Ga Ga N Al N N Al N Ga Ga N Al N N Al N Ga Ga N Al N N Al N Ga Ga N Al N N Al N Ga Ti B B B B Ti Ti Ti Ti B B B B Ti Ti Ti Ti B B B B Ti Ti Ti Ti B B B B Ti Ti Ti Ti B B B B Ti Ti Ti Ti B B B B Ti Ti Ti Ti B B B B Ti Ti Ti Ti B B B B Ti Ti Ti", "substrate_atoms": 96, "positions_from_the_learned_potential_A": [[3.14, 0.17, 6.8], [0.0, 1.96, 6.59], [1.57, 2.53, 7.35], [1.57, 4.42, 7.46], [1.57, 1.89, 9.19], [1.57, 0.01, 9.28], [3.14, 4.5, 10.1], [3.14, 2.53, 10.12], [0.0, 0.0, 11.96], [0.0, 1.96, 11.99], [1.57, 2.54, 12.86], [1.57, 4.43, 12.9], [1.57, 1.89, 14.63], [1.57, 0.0, 14.66], [0.0, 4.51, 15.54], [0.0, 2.55, 15.57], [0.0, 0.0, 17.4], [0.0, 1.96, 17.42], [1.57, 2.54, 18.3], [1.57, 4.43, 18.33], [1.57, 1.89, 20.06], [1.57, 0.0, 20.1], [0.0, 4.51, 20.97], [0.0, 2.55, 21.0], [3.14, 15.25, 22.8], [0.0, 1.94, 22.83], [1.57, 2.54, 23.61], [1.57, 4.41, 23.73], [1.57, 1.81, 25.34], [1.57, 15.2, 25.48], [3.14, 4.43, 26.39], [0.0, 2.46, 26.19], [3.14, 5.26, 6.8], [0.0, 7.05, 6.59], [1.57, 7.62, 7.35], [1.57, 9.51, 7.46], [1.57, 6.98, 9.19], [1.57, 5.1, 9.28], [3.14, 9.59, 10.1], [3.14, 7.62, 10.12], [0.0, 5.09, 11.96], [0.0, 7.05, 11.99], [1.57, 7.63, 12.86], [1.57, 9.52, 12.9], [1.57, 6.98, 14.63], [1.57, 5.09, 14.66], [0.0, 9.6, 15.54], [0.0, 7.63, 15.57], [0.0, 5.09, 17.4], [0.0, 7.05, 17.42], [1.57, 7.63, 18.3], [1.57, 9.52, 18.33], [1.57, 6.98, 20.06], [1.57, 5.09, 20.1], [0.0, 9.6, 20.97], [0.0, 7.63, 21.0], [3.14, 5.12, 22.81], [3.14, 7.08, 22.89], [1.57, 7.67, 23.77], [1.57, 9.57, 23.88], [1.57, 6.88, 25.48], [1.57, 4.98, 25.5], [3.14, 9.82, 26.67], [3.14, 7.15, 26.59], [3.14, 10.35, 6.8], [0.0, 12.14, 6.59], [1.57, 12.71, 7.35], [1.57, 14.6, 7.46], [1.57, 12.07, 9.19], [1.57, 10.19, 9.28], [3.14, 14.67, 10.1], [3.14, 12.71, 10.12], [0.0, 10.18, 11.96], [0.0, 12.14, 11.99], [1.57, 12.72, 12.86], [1.57, 14.61, 12.9], [1.57, 12.06, 14.63], [1.57, 10.18, 14.66], [0.0, 14.68, 15.54], [0.0, 12.72, 15.57], [0.0, 10.18, 17.4], [0.0, 12.14, 17.42], [1.57, 12.72, 18.3], [1.57, 14.61, 18.33], [1.57, 12.06, 20.06], [1.57, 10.18, 20.1], [0.0, 14.68, 20.97], [0.0, 12.72, 21.0], [3.14, 10.17, 22.85], [0.0, 12.12, 22.87], [1.57, 12.71, 23.71], [1.57, 14.59, 23.75], [1.57, 12.24, 25.53], [1.57, 10.33, 25.61], [3.14, 14.94, 26.65], [0.0, 12.88, 26.55], [1.57, 9.83, 41.41], [0.0, 11.42, 41.1], [1.57, 7.54, 40.88], [0.0, 8.23, 40.67], [1.57, 11.83, 40.41], [0.0, 13.6, 40.2], [0.0, 10.43, 39.1], [1.57, 8.08, 38.74], [1.57, 12.58, 37.91], [0.0, 6.71, 37.66], [1.57, 10.27, 37.4], [0.0, 11.11, 36.89], [1.57, 6.96, 36.71], [0.0, 8.76, 36.45], [0.0, 13.26, 35.55], [1.57, 10.83, 35.16], [1.57, 7.7, 34.26], [0.0, 9.46, 34.01], [1.58, 12.99, 33.79], [0.0, 6.2, 33.31], [1.57, 9.73, 33.08], [0.0, 11.51, 32.84], [0.0, 8.37, 31.96], [1.57, 13.61, 31.52], [1.57, 10.44, 30.68], [0.0, 12.25, 30.42], [1.57, 8.11, 30.2], [0.0, 8.98, 29.72], [1.57, 12.45, 29.53], [0.0, 6.67, 29.29], [3.14, 11.07, 28.44], [1.57, 8.84, 27.97], [1.57, 2.2, 41.41], [0.0, 3.79, 41.1], [1.57, 15.17, 40.88], [0.0, 0.6, 40.67], [1.57, 4.2, 40.41], [0.0, 5.97, 40.2], [0.0, 2.79, 39.1], [1.57, 0.45, 38.74], [1.57, 4.95, 37.91], [0.0, 14.34, 37.66], [1.57, 2.64, 37.4], [0.0, 3.47, 36.89], [1.57, 14.59, 36.71], [0.0, 1.12, 36.45], [0.0, 5.63, 35.55], [1.57, 3.2, 35.16], [1.57, 0.07, 34.26], [0.0, 1.83, 34.01], [1.58, 5.36, 33.79], [0.0, 13.84, 33.28], [1.57, 2.09, 33.05], [0.0, 3.86, 32.83], [0.0, 0.72, 31.89], [1.57, 5.99, 31.58], [1.57, 2.79, 30.6], [0.0, 4.61, 30.46], [1.57, 0.44, 30.07], [0.0, 1.28, 29.62], [1.57, 4.87, 29.57], [3.14, 14.19, 28.99], [0.0, 3.72, 28.33], [1.57, 1.13, 27.87]], "relaxed_positions_A": [[3.14, 0.17, 6.8], [0.0, 1.96, 6.59], [1.57, 2.53, 7.35], [1.57, 4.42, 7.46], [1.57, 1.89, 9.19], [1.57, 0.01, 9.28], [3.14, 4.5, 10.1], [3.14, 2.53, 10.12], [0.0, 0.0, 11.96], [0.0, 1.96, 11.99], [1.57, 2.54, 12.86], [1.57, 4.43, 12.9], [1.57, 1.89, 14.63], [1.57, 0.0, 14.66], [0.0, 4.51, 15.54], [0.0, 2.55, 15.57], [0.0, 0.0, 17.4], [0.0, 1.96, 17.42], [1.57, 2.54, 18.3], [1.57, 4.43, 18.33], [1.57, 1.89, 20.06], [1.57, 0.0, 20.1], [0.0, 4.51, 20.97], [0.0, 2.55, 21.0], [3.14, 15.26, 22.82], [0.0, 1.94, 22.81], [1.57, 2.53, 23.64], [1.57, 4.41, 23.72], [1.57, 1.78, 25.34], [1.57, 15.17, 25.51], [3.14, 4.43, 26.37], [0.0, 2.45, 26.23], [3.14, 5.26, 6.8], [0.0, 7.05, 6.59], [1.57, 7.62, 7.35], [1.57, 9.51, 7.46], [1.57, 6.98, 9.19], [1.57, 5.1, 9.28], [3.14, 9.59, 10.1], [3.14, 7.62, 10.12], [0.0, 5.09, 11.96], [0.0, 7.05, 11.99], [1.57, 7.63, 12.86], [1.57, 9.52, 12.9], [1.57, 6.98, 14.63], [1.57, 5.09, 14.66], [0.0, 9.6, 15.54], [0.0, 7.63, 15.57], [0.0, 5.09, 17.4], [0.0, 7.05, 17.42], [1.57, 7.63, 18.3], [1.57, 9.52, 18.33], [1.57, 6.98, 20.06], [1.57, 5.09, 20.1], [0.0, 9.6, 20.97], [0.0, 7.63, 21.0], [3.14, 5.12, 22.82], [3.14, 7.08, 22.88], [1.57, 7.65, 23.8], [1.57, 9.56, 23.88], [1.57, 6.87, 25.5], [1.57, 4.97, 25.51], [3.14, 9.82, 26.68], [3.14, 7.05, 26.65], [3.14, 10.35, 6.8], [0.0, 12.14, 6.59], [1.57, 12.71, 7.35], [1.57, 14.6, 7.46], [1.57, 12.07, 9.19], [1.57, 10.19, 9.28], [3.14, 14.67, 10.1], [3.14, 12.71, 10.12], [0.0, 10.18, 11.96], [0.0, 12.14, 11.99], [1.57, 12.72, 12.86], [1.57, 14.61, 12.9], [1.57, 12.06, 14.63], [1.57, 10.18, 14.66], [0.0, 14.68, 15.54], [0.0, 12.72, 15.57], [0.0, 10.18, 17.4], [0.0, 12.14, 17.42], [1.57, 12.72, 18.3], [1.57, 14.61, 18.33], [1.57, 12.06, 20.06], [1.57, 10.18, 20.1], [0.0, 14.68, 20.97], [0.0, 12.72, 21.0], [3.14, 10.17, 22.87], [0.0, 12.12, 22.84], [1.57, 12.71, 23.71], [1.57, 14.59, 23.74], [1.57, 12.23, 25.49], [1.57, 10.33, 25.64], [3.14, 14.91, 26.66], [0.0, 12.83, 26.58], [1.57, 9.83, 41.45], [0.0, 11.42, 41.14], [1.57, 7.53, 40.92], [0.0, 8.23, 40.71], [1.57, 11.83, 40.44], [0.0, 13.6, 40.24], [-0.0, 10.42, 39.14], [1.57, 8.08, 38.78], [1.57, 12.58, 37.95], [0.0, 6.71, 37.7], [1.57, 10.27, 37.43], [-0.0, 11.1, 36.93], [1.57, 6.96, 36.74], [0.0, 8.76, 36.49], [-0.0, 13.26, 35.59], [1.57, 10.83, 35.19], [1.57, 7.7, 34.3], [0.0, 9.46, 34.05], [1.57, 12.99, 33.83], [0.0, 6.21, 33.34], [1.57, 9.73, 33.11], [0.0, 11.51, 32.87], [0.0, 8.36, 31.98], [1.57, 13.6, 31.57], [1.57, 10.43, 30.71], [0.0, 12.23, 30.46], [1.57, 8.11, 30.2], [0.0, 8.94, 29.73], [1.57, 12.44, 29.58], [0.0, 6.61, 29.33], [3.14, 11.09, 28.48], [1.57, 8.84, 27.98], [1.57, 2.2, 41.45], [0.0, 3.79, 41.14], [1.57, 15.17, 40.92], [0.0, 0.6, 40.71], [1.57, 4.2, 40.44], [0.0, 5.97, 40.24], [-0.0, 2.79, 39.14], [1.57, 0.45, 38.78], [1.57, 4.95, 37.95], [0.0, 14.34, 37.7], [1.57, 2.64, 37.43], [-0.0, 3.47, 36.93], [1.57, 14.59, 36.74], [0.0, 1.12, 36.49], [-0.0, 5.62, 35.59], [1.57, 3.19, 35.19], [1.57, 0.06, 34.3], [0.0, 1.83, 34.05], [1.57, 5.36, 33.83], [0.0, 13.84, 33.32], [1.57, 2.08, 33.09], [0.0, 3.86, 32.84], [0.0, 0.71, 31.92], [1.57, 5.98, 31.6], [1.57, 2.77, 30.61], [0.0, 4.57, 30.5], [1.57, 0.4, 30.12], [0.0, 1.23, 29.64], [1.57, 4.85, 29.6], [3.14, 14.13, 28.99], [0.0, 3.74, 28.34], [1.57, 1.09, 27.91]], "largest_force_eV_per_A": 0.056}, "run_times": ["structure search with the learned potential PET-MAD and D3 (160 atoms): 300 s on 16 vCPUs (Intel Xeon).", "r²SCAN+rVV10 potentials and edges of a bulk crystal in our DFT code (8 atoms): 5 s on 16 vCPUs (AMD EPYC).", "HSE06 band edges of a bulk crystal in our DFT code (8 atoms): 7 s on 16 vCPUs (AMD EPYC).", "r²SCAN+rVV10 relaxation of a slab in our DFT code, 6 runs (64 to 160 atoms): 124 to 1,672 s each on 16 vCPUs (AMD EPYC, Intel Xeon).", "r²SCAN+rVV10 single point of a slab in our DFT code, 6 runs (64 to 160 atoms): 68 to 763 s each on 16 vCPUs (Intel Xeon).", "r²SCAN+rVV10 relaxation of a slab in our DFT code (64 atoms): 494 s on 16 vCPUs (Intel Xeon).", "r²SCAN+rVV10 single point of a slab in our DFT code (64 atoms): 213 s on 16 vCPUs (Intel Xeon)."]}